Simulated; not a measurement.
{"formula": "PbZr3O7", "space_group": "P2_1/m", "property": "elastic stiffness", "method": {"name": "r²SCAN, from the stresses under small strains with the atoms relaxed, at 0 K", "program": "dft", "known_error": "In our tests of r²SCAN on semiconductors and insulators without moments, the bulk modulus was typically 6% from the measured one (167 crystals), and the shear modulus 4%, mostly too high (57)."}, "notes": ["The values leave out spin–orbit coupling.", "The remaining notes are on the crystal's structure and ground state.", "The gap in r²SCAN is typically 20 to 30% too narrow, by our tests.", "With spin–orbit coupling a gap in r²SCAN is usually too narrow, so it needn't be nearer the real one than the gap without."], "caution": "Some of these results are doubtful; see the notes after them.", "structure": {"cell": {"a": 7.059, "b": 4.005, "c": 11.647, "beta": 97.64}, "sites": [["Pb", "2e", 0.0164, 0.25, 0.3705], ["Zr", "2e", 0.3125, 0.25, 0.9318], ["Zr", "2e", 0.4498, 0.25, 0.6061], ["Zr", "2e", 0.7623, 0.25, 0.8429], ["O", "2e", 0.0509, 0.25, 0.8592], ["O", "2e", 0.1561, 0.25, 0.5575], ["O", "2e", 0.2455, 0.25, 0.1087], ["O", "2e", 0.4475, 0.25, 0.7863], ["O", "2e", 0.5294, 0.25, 0.4312], ["O", "2e", 0.6391, 0.25, 0.0162], ["O", "2e", 0.7484, 0.25, 0.6712]], "relaxed_in": "r²SCAN", "starting_structure": "a guess, made by putting other elements into another crystal's structure, and relaxing or resizing it with learned potentials"}, "values": {"bulk_modulus_GPa": null, "shear_modulus_GPa": null, "young_modulus_GPa": null, "poisson_ratio": null, "elastically_stable": null, "elastic_constants_GPa": null, "density_g_per_cm3": 6.03}, "ground_state": {"method": "r²SCAN", "program": "dft", "energy_above_hull_meV_per_atom": 58, "magnetic_order": "none"}, "notes_on_the_results": {"notes": ["A strain of about 1% moves atoms by up to 0.17 Å, too far for the stresses to be taken as linear in it, so there are no reliable elastic constants. The crystal is very soft along that motion, or unstable. Atoms of the site Pb move furthest, one of them roughly along b, under the strain ε₂ = +1%, ε₄ = −1.5% (x along a and y in the plane of a and b).", "A linear fit to the stresses all the same gives, in GPa, C₁₁ = 231, C₁₂ = 79.2, C₁₃ = 81.0, C₂₂ = 243, C₂₃ = 93.7, C₃₃ = 190, C₄₄ = 36.1, C₅₅ = 51.2, C₆₆ = 40.9, C₁₅ = 21.4, C₂₅ = −10.0, C₃₅ = 2.6, C₄₆ = −5.8 (atoms relaxed under strains of about 1%, x along a and y in the plane of a and b). Hill's mean of those gives a bulk modulus of 129 GPa and a shear modulus of 50.2 GPa. These numbers may be far off, and don't count as results."]}, "run_times": {"this_property": ["r²SCAN relaxation in a fixed cell for the elastic constants, 8 runs (22 atoms, 60 k-points): from 21 s (8 steps) to 41 s (9 steps) on 16 vCPUs (AMD EPYC), summing to 3.9 min."]}}